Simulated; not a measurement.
{"formula": "Zn3(OH)2F4", "space_group": "Pnnm", "property": "Bader charges", "method": {"name": "r²SCAN, with Bader's analysis of the density", "program": "our DFT code", "known_error": "In our tests on over 100 crystals, our DFT code's and VASP's mean charges of an element differed by 0.01 e in the median, and by about 0.3 e at most, in perchlorates, where our DFT code's match a calculation with all the electrons."}, "notes": ["A Bader charge is not an oxidation state: in a salt it's usually smaller, and in an alloy it also counts how the atoms share the space.", "Our own script averages the atoms' charges, and gives any maximum of the density on a bond between two like atoms of a non-metal or metalloid to those atoms.", "The remaining notes are on the crystal's structure and ground state.", "The gap in r²SCAN is typically 20 to 30% too narrow, by our tests."], "structure": {"cell": {"a": 4.63, "b": 5.325, "c": 8.856}, "sites": [["Zn", "2a", 0, 0, 0], ["Zn", "4f", 0, 0.5, 0.1777], ["O", "4g", 0.2049, 0.3238, 0], ["H", "4g", 0.4118, 0.2987, 0], ["F", "8h", 0.2376, 0.3246, 0.3363]], "relaxed_in": "r²SCAN", "starting_structure": "a guess, made by putting other elements into another crystal's structure, and relaxing or resizing it with learned potentials"}, "values": {"mean_charges_e": {"Zn": 1.47, "O": -1.25, "H": 0.62, "F": -0.79}, "mean_basin_volumes_Å3": {"Zn": 8.8, "O": 13.3, "H": 2.0, "F": 13.1}}, "ground_state": {"method": "r²SCAN", "program": "our DFT code", "energy_above_hull_meV_per_atom": 4, "magnetic_order": "none"}, "notes_on_the_results": {"notes": ["The remaining notes are on the crystal's structure and ground state.", "The crystal's relaxation began in space group P2_1/c with 22 atoms in the primitive cell, and ended within 0.03 Å of the higher symmetry of space group Pnnm."]}, "run_times": {"this_property": ["Our DFT code, r²SCAN single point with Bader charges (22 atoms, 168 k-points): 13 s on 16 vCPUs (Intel Xeon)."]}}